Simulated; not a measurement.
{"series": "Wet etching by OH⁻, with 3 further water molecules: B(OH)₂ bound to a bridge", "what_changes": "the group that leaves", "about": "These values are gathered from the members' own records, and the series may have further members that aren't given here. A pair of members is compared in the methods that have both. The methods disagree on it if two put it in opposite orders, each by more than any stated margin, and it's otherwise too close to tell if one is within that margin. Signs are counted likewise. A percentage is null where the mean size is within the margin. Agreement between methods doesn't show that they're right.", "quantities": [{"quantity": "the free-energy barrier at 25 °C, in kJ/mol, as the largest rise from the separate reactants, their complex or an intermediate", "methods_and_checks": ["Each cluster is a free molecule, whose name gives the bond that breaks after a dash, or as atoms 1 and 2 of its SMILES, and one step's rate isn't a film's etch rate. The functionals' values are def2-TZVPD single points by PySCF 2.15.1, in SMD water unless another continuum is named, on B3LYP-D4's structures, which a learned potential proposed, and with B3LYP-D4's vibrations. Any CCSD(T) is Psi4 1.11's DLPNO, with MP2's correction to the basis limit and ωB97M-V's solvation. The separate reactants are the cluster alone, and the etchant with its waters, each at 1 mol/L but for water, which is pure. Every method's barrier is along the path whose top is the lowest found by ωB97M-V, though it may start from a minimum beside that path, and every method's highest free energy is on that same path, which needn't be the lowest by the other methods. These calculations missed their check against measurements. ωB97M-V's barriers are 13 kJ/mol (17%) off on average for molecules in water, and order 49 of 53 clearly different pairs rightly, but its differences are about as far off as the measured ones are large. Against films' etch rates it's 27 kJ/mol (30%) off for Si, Ge and their compounds, and 44 (54%) too low for metals' oxides. It orders only 24 of 35 clear pairs of films rightly, and wrongly makes nitride faster than silica in dilute HF, and Ge slower than Si in H₂O₂.", "Water's own path also runs in such a bath, so a barrier above water's doesn't mean that this etchant slows the step."], "members": [{"member": "B(OH)₂–OB(OH)₂", "note": "Associative.", "ωB97M-V": 43.5, "PBE0-D3(BJ)": 42.6, "r²SCAN-D4": 39.1, "LC-ωPBE-D3(BJ)": 47.8, "CCSD(T)": 46.3, "ωB97M-V in C-PCM": 47.2}, {"member": "B(OH)₂–OSi(OH)₃", "note": "Associative.", "ωB97M-V": 44.3, "PBE0-D3(BJ)": 46.6, "r²SCAN-D4": 41.6, "LC-ωPBE-D3(BJ)": 49.8, "CCSD(T)": 49.2, "ωB97M-V in C-PCM": 46.2}, {"member": "B(OH)₂–OPO(OH)₂", "note": "Associative.", "ωB97M-V": 23.8, "PBE0-D3(BJ)": 33.2, "r²SCAN-D4": 28.1, "LC-ωPBE-D3(BJ)": 27.3, "CCSD(T)": 26.6, "ωB97M-V in C-PCM": 25.6}, {"member": "B(OH)₂–NHSiH₃", "note": "Associative.", "ωB97M-V": 58.0, "PBE0-D3(BJ)": 58.8, "r²SCAN-D4": 55.4, "LC-ωPBE-D3(BJ)": 60.8, "CCSD(T)": 64.5, "ωB97M-V in C-PCM": 59.4}, {"member": "B(OH)₂–NHBH₂", "note": "Associative.", "ωB97M-V": 82.0, "PBE0-D3(BJ)": 76.0, "r²SCAN-D4": 70.2, "LC-ωPBE-D3(BJ)": 77.6, "CCSD(T)": 87.5, "ωB97M-V in C-PCM": 90.1}], "agreement": {"margin": 4.0, "all methods": {"on_each_member's_sign": {"agree": 5, "disagree": 0}, "on_each_pair's_order": {"agree": 9, "disagree": 0, "too_close_to_tell": 1}}, "PBE0-D3(BJ) against ωB97M-V": {"on_each_member's_sign": {"agree": 5, "disagree": 0}, "on_each_pair's_order": {"agree": 9, "disagree": 0, "too_close_to_tell": 1}, "mean_difference": 1.12, "mean_absolute_difference_as_percent_of_the_mean_size": 7.7, "mean_absolute_difference_in_changes_between_members_as_percent_of_their_mean_size": 26.0}, "r²SCAN-D4 against ωB97M-V": {"on_each_member's_sign": {"agree": 5, "disagree": 0}, "on_each_pair's_order": {"agree": 9, "disagree": 0, "too_close_to_tell": 1}, "mean_difference": -3.44, "mean_absolute_difference_as_percent_of_the_mean_size": 10.3, "mean_absolute_difference_in_changes_between_members_as_percent_of_their_mean_size": 26.0}, "LC-ωPBE-D3(BJ) against ωB97M-V": {"on_each_member's_sign": {"agree": 5, "disagree": 0}, "on_each_pair's_order": {"agree": 9, "disagree": 0, "too_close_to_tell": 1}, "mean_difference": 2.34, "mean_absolute_difference_as_percent_of_the_mean_size": 8.1, "mean_absolute_difference_in_changes_between_members_as_percent_of_their_mean_size": 16.3}, "CCSD(T) against ωB97M-V": {"on_each_member's_sign": {"agree": 5, "disagree": 0}, "on_each_pair's_order": {"agree": 9, "disagree": 0, "too_close_to_tell": 1}, "mean_difference": 4.5, "mean_absolute_difference_as_percent_of_the_mean_size": 8.9, "mean_absolute_difference_in_changes_between_members_as_percent_of_their_mean_size": 7.7}, "ωB97M-V in C-PCM against ωB97M-V": {"on_each_member's_sign": {"agree": 5, "disagree": 0}, "on_each_pair's_order": {"agree": 9, "disagree": 0, "too_close_to_tell": 1}, "mean_difference": 3.38, "mean_absolute_difference_as_percent_of_the_mean_size": 6.7, "mean_absolute_difference_in_changes_between_members_as_percent_of_their_mean_size": 11.7}}}, {"quantity": "the path's highest free energy above the separate reactants at 25 °C, in kJ/mol", "methods_and_checks": ["Each cluster is a free molecule, whose name gives the bond that breaks after a dash, or as atoms 1 and 2 of its SMILES, and one step's rate isn't a film's etch rate. The functionals' values are def2-TZVPD single points by PySCF 2.15.1, in SMD water unless another continuum is named, on B3LYP-D4's structures, which a learned potential proposed, and with B3LYP-D4's vibrations. Any CCSD(T) is Psi4 1.11's DLPNO, with MP2's correction to the basis limit and ωB97M-V's solvation. The separate reactants are the cluster alone, and the etchant with its waters, each at 1 mol/L but for water, which is pure. Every method's barrier is along the path whose top is the lowest found by ωB97M-V, though it may start from a minimum beside that path, and every method's highest free energy is on that same path, which needn't be the lowest by the other methods. These calculations missed their check against measurements. ωB97M-V's barriers are 13 kJ/mol (17%) off on average for molecules in water, and order 49 of 53 clearly different pairs rightly, but its differences are about as far off as the measured ones are large. Against films' etch rates it's 27 kJ/mol (30%) off for Si, Ge and their compounds, and 44 (54%) too low for metals' oxides. It orders only 24 of 35 clear pairs of films rightly, and wrongly makes nitride faster than silica in dilute HF, and Ge slower than Si in H₂O₂.", "Water's own path also runs in such a bath, so a barrier above water's doesn't mean that this etchant slows the step."]}]}